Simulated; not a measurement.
{"material": "F-43m InSb(110) on Pmc2₁ ScAlN₂(100) [wurtzite (11-20)]", "family": "junctions of semiconductors and insulators", "design": {"substrate": "ScAlN2", "film": "InSb", "fit": 1}, "method": "One abrupt interface between two stoichiometric slabs in vacuum, at 0 K, with the film strained to the substrate. Indices are on the axes of each space group's standard setting. Each crystal was relaxed beforehand in r²SCAN+rVV10 in VASP. The learned potential PET-MAD ranked its faces and endings, and with D3 chose the arrangement, and but for magnetic metals and some other magnets set the film's thinning and inner displacements and each slab's far face, which DFT holds as they are. r²SCAN+rVV10 in our DFT code (PAW, 480 eV, dipole correction) relaxed up to 6 Å on each side of the interface, and the same atoms of each slab alone, for up to three pairs of endings. The values are those of the pair with the highest work of separation less the cost of its two cuts, which is the potential's less what the bare slabs gain in DFT. Band edges are those of the unstrained bulk crystals in HSE06, plus any spin–orbit shift from r²SCAN in VASP, lined up by the atoms' potentials in each slab's middle, and followed to the interface along any field there.", "check_against_measurements": {"summary": "The valence offsets were compared with published measurements on 103 pairs, whatever face was measured, and the conduction offsets on 40, many of them derived from measured gaps. They were 0.91 and 0.93 eV off (root mean square). Half of the valence offsets were within 0.38 eV, but 19 missed by over 1 eV, and the worst by 3.9 eV. Sorted afterwards, those with a face that is said to be made neutral by a partly filled plane, or with a warning of a field, did no better than predicting no change, and those with a gap of over 6 eV were about 1.2 eV off. The work and the dipole are unchecked. About a fifth of the library was added after this comparison: most of its magnets, ordered alloys and semimetals, every crystal of over 24 atoms, and those with Pr, Nd or a noble gas.", "properties": {"valence offset": {"bar": "missed, with a mean error in a change of 0.92 eV, against a bar of 0.35 and 1.76 for predicting no change", "least_change_taken_as_resolved": "0.95 eV"}, "conduction offset": {"bar": "missed, with a mean error in a change of 0.70 eV, against a bar of 0.35 and 1.42 for predicting no change", "least_change_taken_as_resolved": "0.95 eV"}}}, "known_limit": "Our DFT code often warns that a k-mesh, which is shifted off Γ, lacks the crystal's symmetry. For 107 bulk crystals with that warning, the HSE06 gaps were within 0.1 eV of VASP's. Its effect on the slabs is untested.", "warnings": ["Under this face, ScAlN₂'s ordered cell has planes with unlike shares of Sc and Al, where a random alloy's are alike. So its bare levels and the values belong to this ordering and ending, and needn't be the alloy's.", "ScAlN₂ is a small ordered cell, which stands for a crystal whose mixed atoms are usually disordered. Its gap and band edges may differ from a random one's by a few tenths of an eV.", "Nothing tests how far the two crystals would react in time, or whether this interface could be grown. Other faces, endings or oxygen contents can give very different values."], "caution": "Some of these results are doubtful; see the notes after them.", "substrate": {"formula": "ScAlN2", "space_group": "Pmc2_1", "lattice_lengths_A": [3.322, 5.916, 4.934], "face": "(100)", "cells_in_the_ending": 1, "outer_planes_before_relaxing": "Sc₂N₂, Al₂N₂ at 1.7 Å", "on_the_relaxed_bare_face": "each element's outermost atom lies at a depth of 0.0 Å for Sc, 0.1 Å for N and 1.7 Å for Al", "hse06_gap_eV": 4.21, "r2scan_rvv10_gap_without_spin_orbit_coupling_eV": 3.37, "spin_orbit_coupling_included": false, "bare_ionisation_energy_eV": 3.92, "bare_electron_affinity_eV": -0.29}, "film": {"formula": "InSb", "space_group": "F-43m", "lattice_lengths_A": [6.528, 6.528, 6.528], "face": "(110)", "cells_in_the_ending": 1, "outer_planes_before_relaxing": "InSb, InSb at 2.3 Å", "on_the_relaxed_bare_face": "each element's outermost atom lies at a depth of 0.0 Å for Sb and 0.8 Å for In", "note": "The lattice lengths are the unstrained crystal's, and the bare levels the strained film's.", "hse06_gap_eV": 0.09, "r2scan_rvv10_gap_without_spin_orbit_coupling_eV": 0.09, "spin_orbit_coupling_included": true, "bare_ionisation_energy_eV": 4.55, "bare_electron_affinity_eV": 4.46}, "fit": "4 cells of InSb(110) on 4 of ScAlN₂(100), with [1-1-2] along [01-1], in 116.7 Å² and 272 atoms; the film is strained by +0.6% and −3.7% in the plane and +1.5% along its normal", "values": {"valence_offset_eV": 1.66, "conduction_offset_eV": -2.47, "work_of_separation_J_per_m2": 0.77, "shortest_distance_across_A": 2.12, "interface_dipole_eV": 2.28, "alignment": "straddling (type I), with the lower conduction edge in InSb and the higher valence edge in InSb"}, "standard_errors": {}, "definitions": {"valence_offset_eV": "The film's valence edge less the substrate's.", "conduction_offset_eV": "The film's conduction edge less the substrate's.", "work_of_separation_J_per_m2": "The energy to part the interface into two relaxed slabs, with the film still strained.", "shortest_distance_across_A": "The shortest distance between an atom of the substrate and one of the film.", "interface_dipole_eV": "How far joining raises the film's levels against the substrate's, from where a common vacuum level puts them."}, "search": ["the learned potential PET-MAD, with D3's dispersion, relaxed 32 placings of 2 pairs of endings, and has a work of separation of 0.74 J/m² for this one", "ScAlN₂ ends, before relaxing and in one cell of its face, in Sc₂N₂, Al₂N₂ at 1.7 Å", "InSb ends, before relaxing and in one cell of its face, in InSb, InSb at 2.3 Å", "ScAlN₂'s indices are on its ordered cell's axes, and its (100) is the (11-20) face of its parent wurtzite"], "other_endings": ["in the same DFT with ScAlN₂ ending in Al₂N₂, Sc₂N₂ at 1.7 Å, which ranks 0.12 J/m² behind: valence offset +2.29 eV, conduction offset −1.83 eV, dipole +0.01 eV and work of separation 0.66 J/m², with a bare ionisation energy of 6.83 eV for ScAlN₂ and In–N nearest across (its joined cell's furthest atom, of In, moved 1.01 Å)"], "bonding": "shortest distance across 2.12 Å (Sb–N, the film's atom first); contacts within 1.17 times their covalent radii and 0.7 Å of both atoms' shortest: Sb–N 1.7 per nm² at 2.12–2.13 Å, In–N 1.7 per nm² at 2.23 Å, Sb–Sc 4.3 per nm² at 2.92–3.53 Å, In–Sc 3.4 per nm² at 2.98–3.58 Å", "structure": {"cell_A": [[4.934, 5.916, 0.0], [-9.868, 11.831, 0.0], [0.0, 0.0, 56.0]], "symbols": "Al Al N N Sc Sc N N Al Al N N Sc Sc N N Al Al N N Sc Sc N N Al Al N N Sc Sc N N Al Al N N Sc Sc N N Al Al N N Sc Sc N N Al Al N N Sc Sc N N Al Al N N Sc Sc N N Al Al N N Sc Sc N N Al Al N N Sc Sc N N Al Al N N Sc Sc N N Al Al N N Sc Sc N N Al Al N N Sc Sc N N Al Al N N Sc Sc N N Al Al N N Sc Sc N N Al Al N N Sc Sc N N Al Al N N Sc Sc N N Al Al N N Sc Sc N N Al Al N N Sc Sc N N Al Al N N Sc Sc N N Al Al N N Sc Sc N N Al Al N N Sc Sc N N Al Al N N Sc Sc N N Al Al N N Sc Sc N N In Sb In Sb In Sb In Sb In Sb In Sb In Sb In Sb In Sb In Sb In Sb In Sb In Sb In Sb In Sb In Sb In Sb In Sb In Sb In Sb In Sb In Sb In Sb In Sb In Sb In Sb In Sb In Sb In Sb In Sb In Sb In Sb In Sb In Sb In Sb In Sb In Sb In Sb In Sb In Sb", "substrate_atoms": 192, "positions_from_the_learned_potential_A": [[-2.3, 9.6, 7.35], [-4.77, 8.14, 7.35], [-0.55, 9.75, 7.04], [-3.02, 8.0, 7.04], [-0.01, 10.83, 8.66], [-2.48, 6.92, 8.66], [-2.8, 10.73, 8.75], [-0.34, 7.02, 8.75], [-2.38, 9.81, 10.4], [-4.85, 7.94, 10.4], [-0.5, 9.72, 10.35], [-2.96, 8.03, 10.35], [-0.0, 10.79, 12.03], [-2.47, 6.95, 12.03], [-2.77, 10.75, 12.03], [-0.31, 7.0, 12.03], [-2.38, 9.82, 13.69], [-4.84, 7.93, 13.69], [-0.5, 9.7, 13.69], [-2.96, 8.05, 13.69], [-0.0, 10.79, 15.35], [-2.47, 6.95, 15.35], [-2.77, 10.75, 15.35], [-0.31, 7.0, 15.35], [-2.38, 9.82, 17.01], [-4.84, 7.93, 17.01], [-0.5, 9.7, 17.01], [-2.96, 8.05, 17.01], [-0.0, 10.79, 18.67], [-2.47, 6.95, 18.67], [-2.77, 10.75, 18.67], [-0.31, 7.0, 18.67], [-2.38, 9.82, 20.33], [-4.84, 7.93, 20.33], [-0.5, 9.7, 20.33], [-2.96, 8.05, 20.33], [-0.03, 10.8, 21.99], [-2.53, 6.95, 22.02], [-2.75, 10.78, 21.99], [-0.37, 7.01, 21.92], [-2.41, 9.88, 23.66], [-4.85, 7.94, 23.69], [-0.52, 9.75, 23.74], [-2.98, 8.12, 23.72], [0.17, 10.9, 25.29], [-2.2, 7.03, 25.28], [-2.98, 10.91, 25.19], [-0.19, 6.76, 24.94], [-7.23, 9.6, 7.35], [-4.77, 14.06, 7.35], [-5.48, 9.75, 7.04], [-3.02, 13.91, 7.04], [-4.95, 10.83, 8.66], [-2.48, 12.83, 8.66], [-7.74, 10.73, 8.75], [-5.27, 7.02, 8.75], [-7.31, 9.81, 10.4], [-4.85, 13.86, 10.4], [-5.43, 9.72, 10.35], [-2.96, 13.94, 10.35], [-4.94, 10.79, 12.03], [-2.47, 12.87, 12.03], [-7.71, 10.75, 12.03], [-5.24, 7.0, 12.03], [-7.31, 9.82, 13.69], [-4.84, 13.84, 13.69], [-5.43, 9.7, 13.69], [-2.96, 13.96, 13.69], [-4.94, 10.79, 15.35], [-2.47, 12.87, 15.35], [-7.71, 10.75, 15.35], [-5.24, 7.0, 15.35], [-7.31, 9.82, 17.01], [-4.84, 13.84, 17.01], [-5.43, 9.7, 17.01], [-2.96, 13.96, 17.01], [-4.94, 10.79, 18.67], [-2.47, 12.87, 18.67], [-7.71, 10.75, 18.67], [-5.24, 7.0, 18.67], [-7.31, 9.82, 20.33], [-4.84, 13.84, 20.33], [-5.43, 9.7, 20.33], [-2.96, 13.96, 20.33], [-4.91, 10.81, 21.96], [-2.48, 12.9, 22.02], [-7.76, 10.75, 21.92], [-5.23, 7.01, 22.03], [-7.34, 9.83, 23.51], [-4.93, 13.87, 23.68], [-5.47, 9.68, 23.58], [-3.03, 13.98, 23.74], [-5.33, 10.82, 25.23], [-2.68, 12.98, 25.45], [-7.55, 10.99, 25.0], [-5.43, 7.05, 25.37], [2.63, 3.69, 7.35], [0.17, 2.23, 7.35], [-5.48, 15.67, 7.04], [-7.95, 13.91, 7.04], [-4.95, 16.75, 8.66], [-7.41, 12.83, 8.66], [2.13, 4.82, 8.75], [-5.27, 12.93, 8.75], [2.55, 3.89, 10.4], [0.09, 2.03, 10.4], [-5.43, 15.63, 10.35], [-7.9, 13.94, 10.35], [-4.94, 16.71, 12.03], [-7.4, 12.87, 12.03], [2.16, 4.83, 12.03], [-5.24, 12.92, 12.03], [2.56, 3.9, 13.69], [0.09, 2.01, 13.69], [-5.43, 15.62, 13.69], [-7.9, 13.96, 13.69], [-4.94, 16.71, 15.35], [-7.4, 12.87, 15.35], [2.16, 4.83, 15.35], [-5.24, 12.92, 15.35], [2.56, 3.9, 17.01], [0.09, 2.01, 17.01], [-5.43, 15.62, 17.01], [-7.9, 13.96, 17.01], [-4.94, 16.71, 18.67], [-7.4, 12.87, 18.67], [2.16, 4.83, 18.67], [-5.24, 12.92, 18.67], [2.56, 3.9, 20.33], [0.09, 2.01, 20.33], [-5.43, 15.62, 20.33], [-7.9, 13.96, 20.33], [-4.97, 16.71, 22.0], [-7.41, 12.86, 21.99], [2.18, 4.86, 22.03], [-5.25, 12.94, 22.01], [2.55, 3.97, 23.73], [0.13, 2.03, 23.65], [-5.43, 15.69, 23.78], [-7.84, 14.02, 23.65], [-4.62, 16.74, 25.34], [-7.49, 13.01, 25.35], [1.93, 4.79, 25.42], [-5.34, 12.86, 25.3], [-2.3, 3.69, 7.35], [0.17, 8.14, 7.35], [-0.55, 3.84, 7.04], [1.92, 8.0, 7.04], [-0.01, 4.91, 8.66], [2.46, 6.92, 8.66], [-2.8, 4.82, 8.75], [-0.34, 1.1, 8.75], [-2.38, 3.89, 10.4], [0.09, 7.94, 10.4], [-0.5, 3.8, 10.35], [1.97, 8.03, 10.35], [-0.0, 4.88, 12.03], [2.46, 6.95, 12.03], [-2.77, 4.83, 12.03], [-0.31, 1.09, 12.03], [-2.38, 3.9, 13.69], [0.09, 7.93, 13.69], [-0.5, 3.78, 13.69], [1.97, 8.05, 13.69], [-0.0, 4.88, 15.35], [2.46, 6.95, 15.35], [-2.77, 4.83, 15.35], [-0.31, 1.09, 15.35], [-2.38, 3.9, 17.01], [0.09, 7.93, 17.01], [-0.5, 3.78, 17.01], [1.97, 8.05, 17.01], [-0.0, 4.88, 18.67], [2.46, 6.95, 18.67], [-2.77, 4.83, 18.67], [-0.31, 1.09, 18.67], [-2.38, 3.9, 20.33], [0.09, 7.93, 20.33], [-0.5, 3.78, 20.33], [1.97, 8.05, 20.33], [0.01, 4.9, 22.01], [2.51, 6.97, 21.99], [-2.81, 4.83, 21.9], [-0.27, 1.09, 22.02], [-2.4, 3.92, 23.51], [0.06, 7.97, 23.49], [-0.53, 3.76, 23.69], [1.95, 8.06, 23.66], [-0.3, 4.78, 25.42], [1.82, 6.92, 25.34], [-2.8, 5.16, 24.85], [0.05, 1.09, 25.35], [-7.56, 9.38, 48.14], [-5.63, 7.52, 48.96], [-5.61, 12.21, 46.4], [-4.66, 14.85, 46.3], [-3.08, 15.18, 43.99], [-5.85, 7.46, 43.99], [-5.55, 12.22, 41.65], [-4.62, 14.86, 41.65], [-3.08, 15.18, 39.31], [-5.85, 7.46, 39.31], [-5.55, 12.22, 36.97], [-4.62, 14.86, 36.97], [-3.08, 15.18, 34.62], [-5.85, 7.46, 34.62], [-5.55, 12.22, 32.28], [-4.62, 14.86, 32.28], [-3.0, 15.33, 30.1], [-5.87, 7.5, 29.85], [-5.12, 12.51, 27.69], [-4.29, 15.1, 27.67], [1.08, 1.99, 48.14], [-6.86, 11.96, 48.96], [3.02, 4.82, 46.4], [-0.96, 1.54, 46.3], [0.62, 1.87, 43.99], [-7.08, 11.9, 43.99], [3.08, 4.83, 41.65], [-0.92, 1.55, 41.65], [0.62, 1.87, 39.31], [-7.08, 11.9, 39.31], [3.08, 4.83, 36.97], [-0.92, 1.55, 36.97], [0.62, 1.87, 34.62], [-7.08, 11.9, 34.62], [3.08, 4.83, 32.28], [-0.92, 1.55, 32.28], [0.59, 1.84, 29.86], [-6.96, 12.01, 29.83], [2.89, 4.65, 27.43], [-0.83, 1.47, 27.26], [-0.15, 6.42, 48.14], [1.78, 4.56, 48.96], [1.79, 9.25, 46.4], [-2.19, 5.97, 46.3], [-0.62, 6.31, 43.99], [1.55, 4.5, 43.99], [1.85, 9.27, 41.65], [-2.15, 5.98, 41.65], [-0.62, 6.31, 39.31], [1.55, 4.5, 39.31], [1.85, 9.27, 36.97], [-2.15, 5.98, 36.97], [-0.62, 6.31, 34.62], [1.55, 4.5, 34.62], [1.85, 9.27, 32.28], [-2.15, 5.98, 32.28], [-0.67, 6.33, 30.01], [1.5, 4.5, 29.88], [1.46, 9.14, 27.39], [-2.29, 5.78, 27.87], [-1.39, 10.86, 48.14], [0.54, 9.0, 48.96], [-4.38, 7.77, 46.4], [-3.43, 10.41, 46.3], [-1.85, 10.74, 43.99], [0.32, 8.94, 43.99], [-4.32, 7.79, 41.65], [-3.38, 10.42, 41.65], [-1.85, 10.74, 39.31], [0.32, 8.94, 39.31], [-4.32, 7.79, 36.97], [-3.38, 10.42, 36.97], [-1.85, 10.74, 34.62], [0.32, 8.94, 34.62], [-4.32, 7.79, 32.28], [-3.38, 10.42, 32.28], [-1.77, 10.71, 29.95], [0.37, 8.87, 29.98], [-4.56, 7.65, 27.34], [-3.16, 10.27, 27.22]], "relaxed_positions_A": [[-2.3, 9.6, 7.35], [-4.77, 8.14, 7.35], [-0.55, 9.75, 7.04], [-3.02, 8.0, 7.04], [-0.01, 10.83, 8.66], [-2.48, 6.92, 8.66], [-2.8, 10.73, 8.75], [-0.34, 7.02, 8.75], [-2.38, 9.81, 10.4], [-4.85, 7.94, 10.4], [-0.5, 9.72, 10.35], [-2.96, 8.03, 10.35], [-0.0, 10.79, 12.03], [-2.47, 6.95, 12.03], [-2.77, 10.75, 12.03], [-0.31, 7.0, 12.03], [-2.38, 9.82, 13.69], [-4.84, 7.93, 13.69], [-0.5, 9.7, 13.69], [-2.96, 8.05, 13.69], [-0.0, 10.79, 15.35], [-2.47, 6.95, 15.35], [-2.77, 10.75, 15.35], [-0.31, 7.0, 15.35], [-2.38, 9.82, 17.01], [-4.84, 7.93, 17.01], [-0.5, 9.7, 17.01], [-2.96, 8.05, 17.01], [-0.0, 10.79, 18.67], [-2.47, 6.95, 18.67], [-2.77, 10.75, 18.67], [-0.31, 7.0, 18.67], [-2.38, 9.82, 20.33], [-4.84, 7.93, 20.33], [-0.5, 9.7, 20.33], [-2.96, 8.05, 20.33], [-0.03, 10.79, 22.0], [-2.55, 6.93, 22.02], [-2.78, 10.78, 21.98], [-0.39, 6.99, 21.89], [-2.44, 9.85, 23.63], [-4.87, 7.91, 23.71], [-0.56, 9.72, 23.7], [-2.99, 8.08, 23.71], [0.07, 10.88, 25.29], [-2.29, 6.97, 25.29], [-2.95, 10.85, 25.22], [-0.29, 6.7, 24.9], [-7.23, 9.6, 7.35], [-4.77, 14.06, 7.35], [-5.48, 9.75, 7.04], [-3.02, 13.91, 7.04], [-4.95, 10.83, 8.66], [-2.48, 12.83, 8.66], [-7.74, 10.73, 8.75], [-5.27, 7.02, 8.75], [-7.31, 9.81, 10.4], [-4.85, 13.86, 10.4], [-5.43, 9.72, 10.35], [-2.96, 13.94, 10.35], [-4.94, 10.79, 12.03], [-2.47, 12.87, 12.03], [-7.71, 10.75, 12.03], [-5.24, 7.0, 12.03], [-7.31, 9.82, 13.69], [-4.84, 13.84, 13.69], [-5.43, 9.7, 13.69], [-2.96, 13.96, 13.69], [-4.94, 10.79, 15.35], [-2.47, 12.87, 15.35], [-7.71, 10.75, 15.35], [-5.24, 7.0, 15.35], [-7.31, 9.82, 17.01], [-4.84, 13.84, 17.01], [-5.43, 9.7, 17.01], [-2.96, 13.96, 17.01], [-4.94, 10.79, 18.67], [-2.47, 12.87, 18.67], [-7.71, 10.75, 18.67], [-5.24, 7.0, 18.67], [-7.31, 9.82, 20.33], [-4.84, 13.84, 20.33], [-5.43, 9.7, 20.33], [-2.96, 13.96, 20.33], [-4.93, 10.82, 21.98], [-2.47, 12.89, 22.02], [-7.73, 10.75, 21.94], [-5.24, 6.99, 22.02], [-7.27, 9.83, 23.55], [-4.9, 13.89, 23.59], [-5.41, 9.68, 23.59], [-3.0, 13.99, 23.7], [-5.21, 10.78, 25.3], [-2.86, 12.94, 25.43], [-7.48, 10.94, 25.08], [-5.48, 7.03, 25.36], [2.63, 3.69, 7.35], [0.17, 2.23, 7.35], [-5.48, 15.67, 7.04], [-7.95, 13.91, 7.04], [-4.95, 16.75, 8.66], [-7.41, 12.83, 8.66], [2.13, 4.82, 8.75], [-5.27, 12.93, 8.75], [2.55, 3.89, 10.4], [0.09, 2.03, 10.4], [-5.43, 15.63, 10.35], [-7.9, 13.94, 10.35], [-4.94, 16.71, 12.03], [-7.4, 12.87, 12.03], [2.16, 4.83, 12.03], [-5.24, 12.92, 12.03], [2.56, 3.9, 13.69], [0.09, 2.01, 13.69], [-5.43, 15.62, 13.69], [-7.9, 13.96, 13.69], [-4.94, 16.71, 15.35], [-7.4, 12.87, 15.35], [2.16, 4.83, 15.35], [-5.24, 12.92, 15.35], [2.56, 3.9, 17.01], [0.09, 2.01, 17.01], [-5.43, 15.62, 17.01], [-7.9, 13.96, 17.01], [-4.94, 16.71, 18.67], [-7.4, 12.87, 18.67], [2.16, 4.83, 18.67], [-5.24, 12.92, 18.67], [2.56, 3.9, 20.33], [0.09, 2.01, 20.33], [-5.43, 15.62, 20.33], [-7.9, 13.96, 20.33], [-4.95, 16.71, 22.02], [-7.4, 12.87, 21.99], [2.16, 4.85, 22.03], [-5.26, 12.95, 21.95], [2.56, 3.98, 23.75], [0.19, 2.0, 23.67], [-5.41, 15.72, 23.8], [-7.79, 14.01, 23.65], [-4.54, 16.7, 25.41], [-7.32, 12.98, 25.34], [1.85, 4.79, 25.39], [-5.21, 12.77, 25.05], [-2.3, 3.69, 7.35], [0.17, 8.14, 7.35], [-0.55, 3.84, 7.04], [1.92, 8.0, 7.04], [-0.01, 4.91, 8.66], [2.46, 6.92, 8.66], [-2.8, 4.82, 8.75], [-0.34, 1.1, 8.75], [-2.38, 3.89, 10.4], [0.09, 7.94, 10.4], [-0.5, 3.8, 10.35], [1.97, 8.03, 10.35], [-0.0, 4.88, 12.03], [2.46, 6.95, 12.03], [-2.77, 4.83, 12.03], [-0.31, 1.09, 12.03], [-2.38, 3.9, 13.69], [0.09, 7.93, 13.69], [-0.5, 3.78, 13.69], [1.97, 8.05, 13.69], [-0.0, 4.88, 15.35], [2.46, 6.95, 15.35], [-2.77, 4.83, 15.35], [-0.31, 1.09, 15.35], [-2.38, 3.9, 17.01], [0.09, 7.93, 17.01], [-0.5, 3.78, 17.01], [1.97, 8.05, 17.01], [-0.0, 4.88, 18.67], [2.46, 6.95, 18.67], [-2.77, 4.83, 18.67], [-0.31, 1.09, 18.67], [-2.38, 3.9, 20.33], [0.09, 7.93, 20.33], [-0.5, 3.78, 20.33], [1.97, 8.05, 20.33], [-0.02, 4.88, 22.04], [2.5, 6.96, 22.01], [-2.81, 4.81, 21.91], [-0.27, 1.08, 22.03], [-2.44, 3.88, 23.52], [-0.0, 7.93, 23.48], [-0.56, 3.7, 23.69], [1.89, 8.02, 23.66], [-0.34, 4.7, 25.43], [1.71, 6.92, 25.36], [-2.89, 5.1, 24.84], [0.22, 1.04, 25.36], [-7.89, 9.41, 48.09], [-5.96, 7.55, 48.91], [-5.94, 12.24, 46.35], [-4.99, 14.88, 46.25], [-3.42, 15.21, 43.94], [-6.18, 7.49, 43.95], [-5.88, 12.26, 41.6], [-4.95, 14.89, 41.6], [-3.42, 15.21, 39.26], [-6.18, 7.49, 39.26], [-5.88, 12.26, 36.92], [-4.95, 14.89, 36.92], [-3.42, 15.21, 34.58], [-6.18, 7.49, 34.58], [-5.88, 12.26, 32.23], [-4.95, 14.89, 32.23], [-3.43, 15.35, 29.93], [-6.17, 7.59, 29.75], [-5.24, 11.92, 28.05], [-4.81, 14.75, 27.59], [0.75, 2.02, 48.09], [-7.19, 11.99, 48.91], [2.69, 4.85, 46.35], [-1.29, 1.57, 46.25], [0.28, 1.9, 43.94], [-7.42, 11.93, 43.95], [2.75, 4.86, 41.6], [-1.25, 1.58, 41.6], [0.28, 1.9, 39.26], [-7.42, 11.93, 39.26], [2.75, 4.86, 36.92], [-1.25, 1.58, 36.92], [0.28, 1.9, 34.58], [-7.42, 11.93, 34.58], [2.75, 4.86, 32.23], [-1.25, 1.58, 32.23], [0.28, 1.93, 29.8], [-7.39, 12.02, 29.9], [2.8, 4.74, 27.4], [-0.87, 1.59, 27.09], [-0.49, 6.46, 48.09], [1.44, 4.6, 48.91], [1.46, 9.28, 46.35], [-2.52, 6.0, 46.25], [-0.95, 6.34, 43.94], [1.22, 4.54, 43.95], [1.52, 9.3, 41.6], [-2.48, 6.01, 41.6], [-0.95, 6.34, 39.26], [1.22, 4.54, 39.26], [1.52, 9.3, 36.92], [-2.48, 6.01, 36.92], [-0.95, 6.34, 34.58], [1.22, 4.54, 34.58], [1.52, 9.3, 32.23], [-2.48, 6.01, 32.23], [-0.98, 6.33, 29.98], [1.26, 4.59, 29.8], [1.06, 8.94, 27.5], [-2.48, 5.55, 27.83], [-1.72, 10.89, 48.09], [0.21, 9.03, 48.91], [-4.71, 7.81, 46.35], [-3.76, 10.44, 46.25], [-2.18, 10.78, 43.94], [-0.02, 8.97, 43.95], [-4.65, 7.82, 41.6], [-3.72, 10.45, 41.6], [-2.18, 10.78, 39.26], [-0.02, 8.97, 39.26], [-4.65, 7.82, 36.92], [-3.72, 10.45, 36.92], [-2.18, 10.78, 34.58], [-0.02, 8.97, 34.58], [-4.65, 7.82, 32.23], [-3.72, 10.45, 32.23], [-2.19, 10.82, 29.77], [-0.09, 8.94, 30.03], [-4.6, 7.56, 27.34], [-2.45, 9.74, 26.98]], "largest_force_eV_per_A": 0.051}, "notes_on_the_results": {"warnings": ["Alone, the slab of ScAlN₂ has states deep in its gap, as a face that isn't fully reconstructed does. Its bare levels, the dipole and the work may therefore be far from a real surface's, and so may the line-up where the crystals hardly bond.", "r²SCAN inverts InSb's bands, at least with spin–orbit coupling, so its shifts are those of its p and s levels at Γ, which were told apart once beforehand. Its edges are less sure for that.", "The joined cell has rearranged, moving an atom of Sb in InSb by 1.6 Å, and another search could end elsewhere."]}, "run_times": ["structure search with the learned potential PET-MAD and D3 (272 atoms): 558 s on 16 vCPUs (Intel Xeon).", "r²SCAN+rVV10 potentials and edges of a bulk crystal in our DFT code, 2 runs (2 to 8 atoms): 4 to 5 s each on 16 vCPUs (AMD EPYC).", "HSE06 band edges of a bulk crystal in our DFT code, 2 runs (2 to 8 atoms): 5 to 6 s each on 16 vCPUs (AMD EPYC).", "r²SCAN+rVV10 relaxation of a slab in our DFT code, 5 runs (80 to 272 atoms): 95 to 1,544 s each on 16 vCPUs (AMD EPYC, Intel Xeon).", "r²SCAN+rVV10 single point of a slab in our DFT code, 2 runs (272 atoms): 250 to 286 s each on 60 vCPUs (AMD EPYC, Intel Xeon).", "r²SCAN+rVV10 single point of a slab in our DFT code, 3 runs (80 to 192 atoms): 115 to 158 s each on 16 vCPUs (AMD EPYC, Intel Xeon)."]}